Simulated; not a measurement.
{"film": "amorphous In–Zn oxide (In:Zn = 1:1)", "defect": "one added F", "series": "Added F atoms in amorphous In–Zn oxide (In:Zn = 1:1), from site to site", "method": "Plane-wave PAW DFT in our DFT code, at the one k-point (¼, ¼, ¼) and at the film's own fixed lattice. r²SCAN found the structures, with the middle of a smooth cutoff at 330 eV in the searches and then at 540 eV. HSE06, DD-PBE0 and HISS are single points at those structures, at 510 eV. DD-PBE0 has 1/ε∞ = 0.248 of exact exchange, by the film's calculated ε∞, and HISS is a double range-separated hybrid. An even number of electrons was relaxed without spin, and then tested for a lower magnetic state in r²SCAN, but not in the hybrids. \"HSE06, relaxed\" is no single point, but has each structure converged again in HSE06. At each charge DFT relaxed starting structures about the site. Where a first round of those gave a form of the wanted sort, with an even number of electrons, a learned potential proposed more. The lowest form of that sort was taken, which needn't be the lowest in the cell. Where hops were searched, it then settled, step by step, into any lower minimum that it reaches with its charge kept, either over less than 0.2 eV or, if that minimum is no hop away, by a way no higher than its lowest hop. The film wasn't annealed about it. Only the ion F⁻ was searched, between the film's atoms or in the place of an O that it pushes out. The first starts lay within about 3.5 Å of the chosen O, and were followed wherever they relaxed to. A hop moves the defect by over 1.5 Å, or changes which anions are bonded to each other. It keeps its charge all the way, and in r²SCAN has a barrier back of at least 0.15 eV. Ways on which the charge leaves for a band weren't aimed at, and don't count. A move of under 2.5 Å counts only if the ion both loses a metal and gains one. Changing places with an O was hardly searched. A hop may only cross the void that it's in, and leaving that can take several times as much, so the lowest doesn't show how mobile it is. A hop's barrier is r²SCAN's highest saddle over the start, with no zero-point energy or correction for images. Where it has several, those within 0.1 eV of that one were tested too, and some lower ones, as where its prefactor is large. Its rate adds the waiting time over any of them that lengthens the wait by a quarter or more in some method. An untested one may still be the slowest. A rate is along that one way, and counts no time in any minimum but the start. A hop's end may fall further. A single hop may be undone, so these aren't the activation energies of diffusion. Climbing-image nudged elastic bands (NEBs) ran towards the likeliest neighbouring minima. A saddle was sought at each hump, and any that converged was relaxed down both sides, until saddles, or NEBs with no hump, joined the two ends, or a few rounds had run. The lowest hops found are given, with each sort of end in turn. Rates are from harmonic transition-state theory with quantum modes and no thermal expansion, times Skodje and Truhlar's tunnelling factor for a parabolic barrier. A prefactor is one saddle's rate divided by exp(−barrier/kT), so it includes the zero-point energy, which the barrier leaves out. Every method's rate has r²SCAN's prefactor, in which any other mode within 15 cm⁻¹ of zero counts as 15. The modes are the whole cell's, at the lower cutoff. Structures and charges are r²SCAN's. A way that was still unjoined after a few rounds of NEBs was dropped, unless those put it under every joined hop, in which case more were run. In, Ga and Zn count as bonded to O, F or N within 2.65, 2.35 and 2.5 Å, and to Cl within 0.35 more. Two anions are bonded within 2.1 Å, or 2.3 with Cl. A metal's count of O leaves out an added O₂. Its bond to O is broken or made if it passes that length by 0.15 Å on both sides.", "film's_making": "The film is modelled by 7 cubic, periodic and stoichiometric cells of 162 atoms, with no surface and no hydrogen of their own. A learned potential cooled each from a melt, at 10 K/ps from 1,900 to 700 K, at no pressure. 5 more of this film's cells were dropped for beginning to crystallise. r²SCAN relaxed the cells to zero pressure, though a cube keeps a shear stress of about 1 GPa, and aged them: it put a vacancy (neutral, and +2) or a proton at each O, or a hydride beside each metal atom, relaxed, undid that and relaxed again, and kept any form that was over 0.04 eV lower with no O–O or metal–metal bond. A wider search can still find lower ones. A sputtered or ALD film isn't made so, and its structure may differ.", "known_errors": "At 14 sites of seven such defects in two compositions, r²SCAN's search was repeated with about twice the starts and paths. Two, of F and Cl in an O's place, found lower starts and hadn't ended. Of the others' 14 lowest barriers, eight stayed within 0.05 eV, and six fell, by 3 to 23%, so a lower hop is often missed. Converged again in cells four times as large, in r²SCAN at the lower cutoff, 13 barriers moved by 0.06 eV (root mean square; 4% of their mean), and one of them by about 20%. Another, which moves 26 atoms, didn't converge there. At the same structures, 94 r²SCAN barriers, none of them O₂'s, differed in VASP by 0.05 eV (root mean square; 4% of their mean), and the oxide ion's by 9%. Against the RPA at the same structures, 131 barriers of F, Cl, N₂ and the oxide ion differed by 8% in r²SCAN, 4% in HSE06, 5% in DD-PBE0 and 14% in HISS (root mean squares, over their mean of 1.3 eV). These defects' prefactors weren't tested, and nor was the harmonic approximation.", "lab_check": "We know of no measured barrier or rate that is surely this defect's, so these values are unchecked.", "cell": {"atoms": "In36 Zn36 O90", "side_Å": 12.78, "film's_density_g/cm³": 6.32}, "site": "cell 6, site 148, an O that was chosen at random, apart from its cell's others", "charges": [{"charge": "−1", "start": {"it_is": "a fluoride ion", "its_anions": [{"atom": "F", "its_metals_(and_how_many_O_each_has)": "Zn at 2.08 Å (4 O), In at 2.10 Å (5 O), In at 2.26 Å (5 O)", "Bader_charge_e": -0.79}]}, "search": "46 relaxations at neighbouring places, 72 NEBs and 72 saddles, some of which may be the same", "hops": [{"hop": "F moves to another place", "its_move_Å": 2.8, "its_metals": {"kept": "In", "lost": "InZn", "gained": "In"}, "saddles_on_the_way": 5, "at_the_highest": "a rearrangement on the way", "film's_change": {"furthest_move": "F by 2.80 Å", "move_over_0.5_Å": "1 F, 4 In, 5 O and 1 Zn", "bonds_broken": "3 In–O and 2 Zn–O", "bonds_made": "2 In–O and 3 Zn–O"}, "saddle": {"its_unstable_mode_moves_most": "O", "its_anions": [{"atom": "F", "its_metals_(and_how_many_O_each_has)": "In at 2.12 Å (4 O), Zn at 2.40 Å (4 O), In at 2.41 Å (6 O)", "Bader_charge_e": -0.81}], "moving_O's_metals": "Zn at 1.88 Å (4 O), In at 2.05 Å (5 O)", "atoms_within_3.5_Å_of_the_moving_O_xyz": "O 0.00 0.00 0.00; Zn 0.27 -1.86 0.13; In -0.19 0.60 -1.95; Zn -0.88 -0.67 2.68; O 0.61 -1.90 2.12; O 1.45 1.97 -1.63; O -1.31 -1.35 -2.33; In 2.80 1.12 -0.27; O -1.01 2.86 0.21; Zn -1.07 2.12 2.03; In -3.05 0.80 0.22; O -2.36 0.62 2.12; O 1.31 -2.61 -1.48; O 2.03 2.30 1.23", "imaginary_wavenumber_cm⁻¹": 114}, "end": {"it_is": "a fluoride ion", "its_anions": [{"atom": "F", "its_metals_(and_how_many_O_each_has)": "In at 2.19 Å (5 O), In at 2.36 Å (6 O)", "Bader_charge_e": -0.81}]}, "end_over_the_start_eV": {"r²SCAN": 0.5, "HSE06": 0.45, "DD-PBE0": 0.45, "HISS": 0.44, "HSE06, relaxed": 0.42}, "barrier_eV": {"r²SCAN": 0.76, "HSE06": 0.71, "DD-PBE0": 0.71, "HISS": 0.7, "HSE06, relaxed": 0.68}, "barrier's_range_across_methods": {"eV": 0.08, "percent_of_their_mean": 11}, "zero-point_change_eV": 0.06, "rates": {"100 °C": {"prefactor_THz": 2.2, "log10_of_the_rate_per_second": {"r²SCAN": 2.0, "HSE06": 2.8, "DD-PBE0": 2.7, "HISS": 2.9, "HSE06, relaxed": 3.1}, "range_in_decades": 1.1}, "250 °C": {"prefactor_THz": 3.0, "log10_of_the_rate_per_second": {"r²SCAN": 5.1, "HSE06": 5.7, "DD-PBE0": 5.6, "HISS": 5.8, "HSE06, relaxed": 5.9}, "range_in_decades": 0.8}, "400 °C": {"prefactor_THz": 3.4, "log10_of_the_rate_per_second": {"r²SCAN": 6.8, "HSE06": 7.2, "DD-PBE0": 7.2, "HISS": 7.3, "HSE06, relaxed": 7.4}, "range_in_decades": 0.6}}}, {"hop": "F moves to another place", "its_move_Å": 2.22, "its_metals": {"kept": "In", "lost": "InZn", "gained": "In"}, "saddles_on_the_way": 5, "film's_change": {"furthest_move": "F by 2.22 Å", "move_over_0.5_Å": "1 F, 5 In, 9 O and 1 Zn", "bonds_broken": "7 In–O and 3 Zn–O", "bonds_made": "5 In–O and 3 Zn–O"}, "saddle": {"its_unstable_mode_moves_most": "F", "its_anions": [{"atom": "F", "its_metals_(and_how_many_O_each_has)": "In at 2.01 Å (5 O), In at 2.31 Å (4 O), Zn at 2.46 Å (3 O)", "Bader_charge_e": -0.79}], "atoms_within_3.5_Å_of_the_moving_F_xyz": "F 0.00 0.00 0.00; In 1.41 -1.21 -0.78; In -1.65 1.58 -0.35; O -0.70 1.80 1.47; Zn 1.04 1.27 1.83; O -2.34 -0.11 -1.33; Zn 0.45 0.94 -2.59; O 2.21 0.74 -1.69; O 2.03 -1.62 1.28; O -0.13 2.48 -1.49; O 0.04 -2.80 -1.11; O -1.71 -2.16 1.33; O 0.28 -0.88 -3.06; In -1.46 -1.73 -2.36", "imaginary_wavenumber_cm⁻¹": 56}, "end": {"it_is": "a fluoride ion", "its_anions": [{"atom": "F", "its_metals_(and_how_many_O_each_has)": "In at 2.13 Å (4 O), In at 2.35 Å (4 O)", "Bader_charge_e": -0.81}]}, "end_over_the_start_eV": {"r²SCAN": 0.95, "HSE06": 0.91, "DD-PBE0": 0.91, "HISS": 0.93}, "barrier_eV": {"r²SCAN": 1.12, "HSE06": 1.07, "DD-PBE0": 1.08, "HISS": 1.15}, "barrier's_range_across_methods": {"eV": 0.07, "percent_of_their_mean": 7}, "zero-point_change_eV": 0.01, "rates": {"100 °C": {"prefactor_THz": 18.0, "log10_of_the_rate_per_second": {"r²SCAN": -1.9, "HSE06": -1.2, "DD-PBE0": -1.3, "HISS": -2.2}, "range_in_decades": 1.0}, "250 °C": {"prefactor_THz": 21.0, "log10_of_the_rate_per_second": {"r²SCAN": 2.5, "HSE06": 3.0, "DD-PBE0": 3.0, "HISS": 2.3}, "range_in_decades": 0.7}, "400 °C": {"prefactor_THz": 22.0, "log10_of_the_rate_per_second": {"r²SCAN": 5.0, "HSE06": 5.3, "DD-PBE0": 5.3, "HISS": 4.8}, "range_in_decades": 0.6}}, "notes": ["At the saddle, a run in relaxed HSE06 failed.", "At the end, relaxing in HSE06 led to another structure, with a move of 0.9 Å, so that has no value.", "Much of the cell rearranges on the way, so its barrier and prefactor may depend strongly on the cell's size."]}], "barriers_of_the_other_hops_that_were_found,_in_r²SCAN_at_the_lower_cutoff_eV": [1.2, 1.21, 1.45, 1.62, 1.73, 2.08], "notes": ["Its hops start from a form that their search met, 0.51 eV under the first search's lowest in r²SCAN. No low chain of saddles down to it was found.", "r²SCAN's search also met a minimum 0.32 eV under the start, with the defect 6.2 Å away and 13 of the atoms moved by over 0.5 Å. That may be a gain of the film's own."]}], "note_on_the_runs": "A run of rough relaxations has up to four, with the time of all and the steps of the longest.", "run_times": ["rough r²SCAN relaxations of a search, in our DFT code, 13 runs (163 atoms): 256 to 2,639 s each on 4 vCPUs (AMD EPYC, AMD EPYC 9755, Intel Xeon).", "rough r²SCAN bands, with their saddles and descents, in our DFT code, 72 runs (163 atoms): 180 to 10,228 s each on 4 vCPUs (AMD EPYC, AMD EPYC 9755, Intel Xeon).", "r²SCAN saddle search and single point, in our DFT code, 2 runs (163 atoms): 285 to 288 s each on 8 vCPUs (AMD EPYC, AMD EPYC 9755).", "single points in HSE06, DD-PBE0, HISS, with the search for lower states, in our DFT code, 3 runs (163 atoms): 37 to 40 s each on one H100.", "HSE06 saddle search and single point, in our DFT code (163 atoms): 27 s on one H100.", "r²SCAN relaxation and single point, in our DFT code, 2 runs (163 atoms): 160 to 253 s each on 8 vCPUs (AMD EPYC).", "single points in HSE06, DD-PBE0, HISS, with the search for lower states, in our DFT code (163 atoms): 634 s on 16 vCPUs (AMD EPYC).", "HSE06 relaxation and single point, in our DFT code (163 atoms): 1,094 s on 16 vCPUs (Intel Xeon).", "the whole cell's rough r²SCAN force constants, by finite differences, in our DFT code, 3 runs (163 atoms): 187 to 244 s each on one H100.", "HSE06 relaxation and single point, in our DFT code (163 atoms): 34 s on one H100."]}